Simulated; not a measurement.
{"series": "Adsorption of the compounds MF3 on hydroxylated wurtzite ZnO(0001), with 5.6 bridging OH per nm²", "what_changes": "the central atom M", "about": "These values are gathered from the members' own records, and the series may have further members that aren't given here. A pair of members is compared in the methods that have both. The methods disagree on it if two put it in opposite orders, each by more than any stated margin, and it's otherwise too close to tell if one is within that margin. Signs are counted likewise. A percentage is null where the mean size is within the margin. Agreement between methods doesn't show that they're right.", "quantities": [{"quantity": "adsorption energy, in eV", "methods_and_checks": ["Plane-wave PAW DFT, with one adsorbate in a periodic slab's cell. A learned potential proposed the poses, r²SCAN+rVV10 relaxed the best, and the other functionals took its lowest structure, which they relaxed again on metals and left as it was elsewhere, so another form may be lower in them. Each value is for the lowest structure found in which the adsorbate stays whole, counted from the clean slab and the free adsorbate, and is negative for binding. A member that reacted in every start, or in effect in its lowest structure, is missing. Reactions weren't searched for and no barrier was calculated, so a member with no remark on a lower product may be only metastable too. Members can also differ in their cell, as each one's coverage shows, and unlike surfaces in their slab's thickness and in how fully they're ended."], "members": [{"member": "BF3", "note": "0.9 per nm²; B bonded to the surface's O at 1.43 Å, with 4 Zn–O bonds of the slab opened; its class is unchecked against measurements", "r²SCAN+rVV10": -2.43, "rev-vdW-DF2": -2.13, "RPBE-D3": -2.0, "HSE06-D3": -2.45, "ωB97M-V": -2.36}, {"member": "NF3", "note": "0.9 per nm²; no bond to the surface; the search also met a lower product of a reaction, at -6.09 eV in r²SCAN+rVV10; its class is unchecked against measurements", "r²SCAN+rVV10": -0.33, "rev-vdW-DF2": -0.18, "RPBE-D3": -0.15, "HSE06-D3": -0.18, "ωB97M-V": -0.28}, {"member": "ClF3", "note": "0.9 per nm²; Cl bonded to the surface's O at 1.79 Å, hydrogen-bonded, with 1 Cl–F bond much stretched, with 3 Zn–O bonds of the slab opened; the search also met a lower product of a reaction, at -3.99 eV in r²SCAN+rVV10; its class is unchecked against measurements; its own record has a doubt", "r²SCAN+rVV10": -2.05, "rev-vdW-DF2": -1.95, "RPBE-D3": -1.87, "HSE06-D3": -1.8, "ωB97M-V": -1.6}], "agreement": {"margin": 0.05, "all methods": {"on_each_member's_sign": {"agree": 3, "disagree": 0}, "on_each_pair's_order": {"agree": 3, "disagree": 0}}, "rev-vdW-DF2 against r²SCAN+rVV10": {"on_each_member's_sign": {"agree": 3, "disagree": 0}, "on_each_pair's_order": {"agree": 3, "disagree": 0}, "mean_difference": 0.183, "mean_absolute_difference_as_percent_of_the_mean_size": 11.4, "mean_absolute_difference_in_changes_between_members_as_percent_of_their_mean_size": 9.5}, "RPBE-D3 against r²SCAN+rVV10": {"on_each_member's_sign": {"agree": 3, "disagree": 0}, "on_each_pair's_order": {"agree": 3, "disagree": 0}, "mean_difference": 0.263, "mean_absolute_difference_as_percent_of_the_mean_size": 16.4, "mean_absolute_difference_in_changes_between_members_as_percent_of_their_mean_size": 11.9}, "HSE06-D3 against r²SCAN+rVV10": {"on_each_member's_sign": {"agree": 3, "disagree": 0}, "on_each_pair's_order": {"agree": 3, "disagree": 0}, "mean_difference": 0.127, "mean_absolute_difference_as_percent_of_the_mean_size": 8.7, "mean_absolute_difference_in_changes_between_members_as_percent_of_their_mean_size": 12.9}, "ωB97M-V against r²SCAN+rVV10": {"on_each_member's_sign": {"agree": 3, "disagree": 0}, "on_each_pair's_order": {"agree": 3, "disagree": 0}, "mean_difference": 0.19, "mean_absolute_difference_as_percent_of_the_mean_size": 11.9, "mean_absolute_difference_in_changes_between_members_as_percent_of_their_mean_size": 19.0}}}]}